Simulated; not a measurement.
{"formula": "KAu2F7", "space_group": "C2/c", "property": "effective masses", "method": {"name": "r²SCAN without spin–orbit coupling or phonons, as the bare bands' conductivity masses, averaged over each edge's carriers at 300 K", "program": "The DFT code and BoltzTraP2 26.3.1"}, "notes": ["A carrier's mass is the harmonic mean over directions.", "The distance to the next band is the least at one k-point, among the states within 0.1 eV of the edge.", "Spin–orbit coupling on its heavy atoms can change the masses markedly.", "Values are capped at 50 mₑ. A heavier mass is only rough, and the interpolation's noise can make it far too light.", "Coordinates of k are in the reciprocal axes of the conventional cell.", "The remaining notes are on the crystal's structure and ground state.", "In our tests on compounds of Rh, Ir, Pd, Pt or Au with oxygen or a halogen, the gap in r²SCAN was typically 30 to 50% narrower than HSE06's, which may itself be too wide.", "With spin–orbit coupling a gap in r²SCAN is usually too narrow, so it needn't be nearer the real one than the gap without."], "caution": "Some of these results are doubtful; see the notes after them.", "values": {"electron_mass_mₑ": 5.8, "electron_masses_by_direction_mₑ": {"normal to the bc plane": 2.3, "along c": 18, "along b": "over 50"}, "electron_density_of_states_mass_mₑ": 12, "effective_density_of_conduction_states_at_300_K_per_cm3": 1e+21, "conduction_bottom_at": "near k = (0.43, 0.05, −0.04)", "distance_to_the_next_conduction_band_eV": 0.01, "hole_mass_mₑ": 9.6, "hole_masses_by_direction_mₑ": {"at 15° from the normal to the ab plane": 7.0, "along b": 7.2, "at 15° from a": 33}, "hole_density_of_states_mass_mₑ": 12, "effective_density_of_valence_states_at_300_K_per_cm3": 1e+21, "valence_top_at": "near k = (0.76, 0, −0.39)", "distance_to_the_next_valence_band_eV": 0.0}, "structure": {"cell": {"a": 10.484, "b": 9.325, "c": 7.337, "beta": 109.67}, "sites": [["K", "4e", 0, 0.1726, 0.25], ["Au", "8f", 0.1799, 0.4174, 0.8603], ["F", "4e", 0, 0.6795, 0.25], ["F", "8f", 0.1427, 0.0039, 0.0317], ["F", "8f", 0.0995, 0.4186, 0.4388], ["F", "8f", 0.2627, 0.2513, 0.7905]], "relaxed_in": "r²SCAN", "starting_structure": "a guess, made by putting other elements into another crystal's structure, and relaxing or resizing it with learned potentials"}, "ground_state": {"method": "r²SCAN", "program": "dft", "energy_above_hull_meV_per_atom": 15, "magnetic_order": "none"}, "notes_on_the_results": {"notes": ["Electrons, whose edge lies at a point near k = (0.43, 0.05, −0.04): 2.26 mₑ normal to the bc plane, 18.4 along c and 63 along b, with a harmonic mean of 5.85. Their density-of-states mass, with all bands and valleys, is 12.0 mₑ. At the edge's own wavevector, the next band lies 0.23 eV higher. Among the states within 0.1 eV of the edge, that vertical distance falls to about 0.01 eV.", "The remaining notes are on the crystal's structure and ground state.", "The crystal's relaxation moved far from the starting structure."], "on_the_method": {"known_error": "We have no test on bands as narrow as its electrons' and holes', whose masses depend strongly on the functional, and whose real carriers often hop as small polarons."}}, "run_times": {"this_property": ["r²SCAN single point with band energies, 5 runs (20 atoms, 36 k-points): from 16 s (bands at 55 k-points) to 56 s (bands at 320 k-points) on 16 vCPUs (Intel Xeon), summing to 2.7 min.", "r²SCAN single point with band energies (20 atoms, 36 k-points, bands at 1 k-point): 17 s on 4 vCPUs (Intel Xeon).", "BoltzTraP2, band interpolation and Boltzmann transport (20 atoms, 10 bands, 546 irreducible k-points): 6 s on 4 vCPUs (Intel Xeon).", "Together these used 45 vCPU-minutes."]}}